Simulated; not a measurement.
{"property": "how strain changes a point defect's energies", "host": "bixbyite In2O3", "formula": "In2O3", "defect": "Al on a site of In paired with Mo on a site of In", "symbol": "Al_In–Mo_In", "method": "Plane-wave PAW DFT, in a supercell of 160 sites with one k-point away from Γ, Gaussian smearing of 0.01 eV and no symmetry, at 0 K and without vibrations, dispersion or spin–orbit coupling. Each charge starts from its own lowest site, structure and spin, which a search of many sites, rebonded shapes and random moves had found in r²SCAN and HSE06, without strain and with an older build. HSE06 relaxed the atoms to 0.005 eV/Å without strain, and to 0.01 at each strain of the series. DD-r²SCAN and r²SCAN each moved the atoms again, without strain. Each method has its own lattice and elastic constants, and its cutoff's middle is 510 eV in HSE06, 570 eV in DD-r²SCAN and 570 eV in r²SCAN. DD-r²SCAN is a dielectric-dependent global hybrid on r²SCAN, whose 23.2% of exact exchange is the inverse of r²SCAN's optical permittivity. Each relaxed cell was searched for lower electronic states, with an open shell's net spin held. A strained one starts from the unstrained structure and magnetic order, so another form may come lower under strain. Dipoles come from the stress less the perfect supercell's, averaged over the defect's own symmetry. Charged formation energies have Kumagai and Oba's correction, with r²SCAN's static permittivity and its slope in the strain. Their dipoles take the band edge's own slope, in place of the program's estimated offset.", "known_error": "Against measurements, and as a share of their mean size, HSE06 missed the volumes of 12 dopants in Si, Ge, GaAs and diamond by 20% on average, the pressure shifts of 16 levels in Si, Ge, GaAs and InP by 19%, and the traceless dipoles of 6 defects in Si and diamond by 26%, with every clear sign right. Most of those levels' shifts are largely the band's own. No other host was checked, and so no oxide or nitride.", "definitions": "Strain and stress are positive in tension. The conventional cell's a lies along x and its b in the plane of x and y, and tensors are listed as xx, yy, zz, yz, xz and xy. The elastic dipole is minus the formation energy's slope in the strain, with the atoms' chemical potentials fixed. The relaxation volume is that energy's slope in the pressure, where 1 Å³ is 6.24 meV/GPa. It's the crystal's change of volume at a fixed number of sites. An atom's listed neighbours are only its nearest, and may leave out bonds that are over about a tenth longer. A charged defect's values depend on where its electrons go, and have the Fermi level tied to the valence band's top unless they name the conduction band. Where a strain splits either edge, dipoles and slopes take its mean, while the series takes the highest valence state and the lowest conduction one. Under biaxial strain the crystal is a film on the named plane with a free face, and under uniaxial stress a bar along the named direction with free sides, both by linear elasticity. Slopes are for the printed orientation under each equivalent plane or direction. The series takes at each sign the one that lowers the energy most, as if the defect could turn. Each charge is oriented and turned by itself, so the difference of two charges' printed slopes needn't be a level's. The values hold only for the printed form and its copies under the host's symmetry. Any form on an unlike site or along an unlike bond wasn't strained, though it can lie close in energy and have slopes of the other sign.", "notes": ["All the methods share a supercell and k-point that needn't have the host's symmetry. Where an unpaired electron has nearly equal orbitals to choose from, that can pick one or turn the dipole.", "In HSE06 the correction for the charge's images gives +3 Å³ of the relaxation volume of the charge +3, which is less sure for that."], "host_crystal": {"space_group": "Ia-3", "a_b_c_Å": {"HSE06": [10.139, 10.139, 10.139], "DD-r²SCAN": [10.079, 10.079, 10.079], "r²SCAN": [10.157, 10.157, 10.157]}, "volume_per_atom_Å3": {"HSE06": 13.03, "DD-r²SCAN": 12.8, "r²SCAN": 13.1}, "bulk_modulus_GPa": {"HSE06": 171, "DD-r²SCAN": 186, "r²SCAN": 169}, "elastic_constants_in_HSE06_GPa": {"C11": 260, "C12": 127, "C44": 67}, "band_gap_eV": {"HSE06": 2.64, "DD-r²SCAN": 3.67, "r²SCAN": 1.67}, "gap_under_pressure_meV_per_GPa": {"HSE06": 37.1, "DD-r²SCAN": 35.6, "r²SCAN": 33.7}, "dipole_to_add_per_unit_charge_for_the_conduction_band_in_HSE06_eV": [6.3, 6.3, 6.3, 0.0, 0.0, 0.0]}, "states": [{"charge": 3, "net_spin_μB": 0, "structure_in_HSE06": {"point_group_within_0.1_Å": "1", "in_words": "One Mo has 4 O at 1.79 to 1.84 Å and 2 O at 2.18 to 2.20 Å, and lies on a site of In, which in the perfect crystal has 6 neighbours at a mean 2.19 Å. One Al has 5 O at 1.85 to 1.98 Å, and lies 0.20 Å from a site of In, which in the perfect crystal has 6 neighbours at a mean 2.18 Å. The host's other largest moves are O by 0.41 Å and O by 0.40 Å.", "nearest_atoms_Å": ["Mo -0.04 1.46 -1.34", "Al 0.04 -1.46 1.34", "O -0.89 0.17 -0.43", "O 0.82 0.16 -2.31", "O 1.09 2.09 -0.03", "O -1.16 2.10 -2.64", "O 0.82 -2.62 2.55", "O -1.29 -0.49 2.36", "O -1.29 -2.52 0.39", "O 1.26 -2.14 -0.03", "O 1.24 -0.04 1.99", "O -1.41 2.72 -0.18", "O 1.34 2.72 -2.49"]}, "Bader_charges_and_volumes_in_HSE06": "Mo +2.91 e and 8.9 Å³; Al +2.57 e and 3.7 Å³; the perfect host's In +1.97 e and 12.1 Å³; the perfect host's O -1.32 e and 13.6 Å³", "elastic_dipole_eV": {"HSE06": [-8.9, -10.2, -10.6, -2.4, -1.4, -0.1], "DD-r²SCAN": [-10.1, -11.4, -11.6, -2.4, -1.2, -0.1], "r²SCAN": [-9.3, -10.4, -10.5, -2.0, -1.1, -0.1]}, "relaxation_volume_Å3": {"HSE06": -9.3, "DD-r²SCAN": -9.5, "r²SCAN": -9.6}, "relaxation_volume_with_the_Fermi_level_at_the_conduction_band_Å3": {"HSE06": 8.5, "DD-r²SCAN": 7.6, "r²SCAN": 6.6}, "slopes_of_the_formation_energy": {"meV_per_%_of_biaxial_strain": {"(0 0 1)": {"HSE06": 88, "DD-r²SCAN": 98, "r²SCAN": 93}, "(0 1 0)": {"HSE06": 95, "DD-r²SCAN": 103, "r²SCAN": 94}, "(1 0 0)": {"HSE06": 122, "DD-r²SCAN": 128, "r²SCAN": 116}}, "meV_per_%_of_strain_under_uniaxial_stress": {"[1 1 0]": {"HSE06": 31, "DD-r²SCAN": 35, "r²SCAN": 33}, "[1 -1 0]": {"HSE06": 28, "DD-r²SCAN": 32, "r²SCAN": 30}, "[1 0 -1]": {"HSE06": 13, "DD-r²SCAN": 20, "r²SCAN": 18}, "[1 0 1]": {"HSE06": 51, "DD-r²SCAN": 51, "r²SCAN": 47}, "[0 1 -1]": {"HSE06": 9, "DD-r²SCAN": 13, "r²SCAN": 13}, "[0 1 1]": {"HSE06": 73, "DD-r²SCAN": 76, "r²SCAN": 66}}}}, {"charge": 2, "net_spin_μB": 1, "structure_in_HSE06": {"point_group_within_0.04_Å": "1", "in_words": "One Al has 5 O at 1.84 to 1.97 Å, and lies 0.24 Å from a site of In, which in the perfect crystal has 6 neighbours at a mean 2.18 Å. One Mo has 4 O at 1.81 to 1.94 Å and 2 O at 2.17 to 2.23 Å, and lies on a site of In, which in the perfect crystal has 6 neighbours at a mean 2.19 Å. The host's other largest moves are O by 0.44 Å and O by 0.36 Å. The largest moments, in μB, are 0.82 on Mo.", "nearest_atoms_Å": ["Al 1.19 -1.29 0.10", "Mo -1.19 1.29 -0.10", "O -0.73 0.02 -1.31", "O 2.39 -2.07 1.26", "O -0.58 2.62 1.12", "O -2.57 2.36 -0.94", "O -2.54 0.29 0.86", "O 2.17 0.05 -0.88", "O -0.19 -2.49 0.76", "O 1.83 -2.48 -1.31", "O 0.20 0.06 1.14", "O 0.06 2.48 -1.43"]}, "Bader_charges_and_volumes_in_HSE06": "Al +2.57 e and 3.8 Å³; Mo +2.65 e and 9.8 Å³", "elastic_dipole_eV": {"HSE06": [-15.0, -11.4, -12.1, -1.0, 2.5, 0.3], "DD-r²SCAN": [-16.0, -12.1, -12.8, -1.0, 2.5, 0.2], "r²SCAN": [-14.6, -11.0, -11.7, -1.1, 2.3, 0.1]}, "relaxation_volume_Å3": {"HSE06": -12.0, "DD-r²SCAN": -11.7, "r²SCAN": -11.8}, "relaxation_volume_with_the_Fermi_level_at_the_conduction_band_Å3": {"HSE06": -0.2, "DD-r²SCAN": -0.3, "r²SCAN": -1.0}, "slopes_of_the_formation_energy": {"meV_per_%_of_biaxial_strain": {"(0 0 1)": {"HSE06": 146, "DD-r²SCAN": 151, "r²SCAN": 139}, "(0 1 0)": {"HSE06": 159, "DD-r²SCAN": 166, "r²SCAN": 153}, "(1 0 0)": {"HSE06": 89, "DD-r²SCAN": 87, "r²SCAN": 81}}, "meV_per_%_of_strain_under_uniaxial_stress": {"[1 1 0]": {"HSE06": 46, "DD-r²SCAN": 50, "r²SCAN": 46}, "[1 -1 0]": {"HSE06": 53, "DD-r²SCAN": 54, "r²SCAN": 49}, "[1 0 -1]": {"HSE06": 86, "DD-r²SCAN": 90, "r²SCAN": 82}, "[1 0 1]": {"HSE06": 21, "DD-r²SCAN": 25, "r²SCAN": 22}, "[0 1 -1]": {"HSE06": 17, "DD-r²SCAN": 17, "r²SCAN": 13}, "[0 1 1]": {"HSE06": 43, "DD-r²SCAN": 43, "r²SCAN": 42}}}}, {"charge": 1, "net_spin_μB": 2, "structure_in_HSE06": {"point_group_within_0.04_Å": "1", "in_words": "One Mo has 6 O at 2.01 to 2.17 Å, and lies on a site of In, which in the perfect crystal has 6 neighbours at a mean 2.19 Å. One Al has 5 O at 1.94 to 1.98 Å and 1 O at 2.14 Å, and lies on a site of In, which in the perfect crystal has 6 neighbours at a mean 2.18 Å. The largest moments, in μB, are 1.63 on Mo.", "nearest_atoms_Å": ["Mo -0.04 -1.09 -1.23", "Al 0.04 1.09 1.23", "O 1.27 2.36 2.05", "O -0.83 2.29 -0.06", "O 0.81 -0.20 2.51", "O -1.29 1.86 2.48", "O 1.25 0.21 -0.07", "O -1.19 -0.35 0.24", "O 0.91 -2.55 -0.23", "O 1.21 -0.45 -2.68", "O -0.92 -2.56 -2.32", "O -1.38 0.09 -2.42"]}, "Bader_charges_and_volumes_in_HSE06": "Mo +2.33 e and 11.3 Å³; Al +2.58 e and 3.6 Å³", "elastic_dipole_eV": {"HSE06": [-15.8, -17.0, -17.0, -1.4, 0.0, 1.0], "DD-r²SCAN": [-16.5, -17.7, -17.5, -1.4, 0.1, 1.0], "r²SCAN": [-15.5, -16.5, -16.4, -1.3, 0.2, 0.9]}, "relaxation_volume_Å3": {"HSE06": -15.5, "DD-r²SCAN": -14.8, "r²SCAN": -15.3}, "relaxation_volume_with_the_Fermi_level_at_the_conduction_band_Å3": {"HSE06": -9.6, "DD-r²SCAN": -9.1, "r²SCAN": -9.9}, "slopes_of_the_formation_energy": {"meV_per_%_of_biaxial_strain": {"(0 0 1), (0 1 0)": {"HSE06": 162, "DD-r²SCAN": 163, "r²SCAN": 155}, "(1 0 0)": {"HSE06": 185, "DD-r²SCAN": 186, "r²SCAN": 175}}, "meV_per_%_of_strain_under_uniaxial_stress": {"[1 1 0]": {"HSE06": 41, "DD-r²SCAN": 43, "r²SCAN": 41}, "[1 -1 0]": {"HSE06": 68, "DD-r²SCAN": 70, "r²SCAN": 65}, "[1 0 -1], [1 0 1]": {"HSE06": 55, "DD-r²SCAN": 56, "r²SCAN": 52}, "[0 1 -1]": {"HSE06": 43, "DD-r²SCAN": 45, "r²SCAN": 42}, "[0 1 1]": {"HSE06": 82, "DD-r²SCAN": 83, "r²SCAN": 77}}}}], "levels": [{"transition": "(+3/+2)", "notes": ["These charges' lowest forms are different centres, on unlike sites, along unlike axes or with their parts exchanged. So this level and its shifts hold only if the defect can move from one to the other."], "above_the_valence_band_eV": {"HSE06": 1.63, "DD-r²SCAN": 1.91, "r²SCAN": 1.11}, "growth_of_its_distance_from_the_valence_band_meV_per_GPa": {"HSE06": -17, "DD-r²SCAN": -14, "r²SCAN": -14}, "growth_of_its_distance_from_the_conduction_band_meV_per_GPa": {"HSE06": 54, "DD-r²SCAN": 49, "r²SCAN": 48}}, {"transition": "(+2/+1)", "notes": ["In r²SCAN it lies outside the gap."], "above_the_valence_band_eV": {"HSE06": 2.41, "DD-r²SCAN": 2.69, "r²SCAN": 1.79}, "growth_of_its_distance_from_the_valence_band_meV_per_GPa": {"HSE06": -22, "DD-r²SCAN": -19, "r²SCAN": -22}, "growth_of_its_distance_from_the_conduction_band_meV_per_GPa": {"HSE06": 59, "DD-r²SCAN": 55, "r²SCAN": 56}}], "agreement_of_the_methods": "Each of the defect's volumes and slopes has 3 methods. Of the 35 that aren't close to zero, they agree on every sign, and their range is a median 9% of the largest size. They agree on the order of the charges' volumes.", "series_in_HSE06": {"hydrostatic_pressure": {"volume_change_%": [-1.5, 0.0, 1.5], "pressure_GPa": [2.66, 0.0, -2.47], "band_gap_eV": [2.734, 2.637, 2.543], "charge_+3": {"change_in_formation_energy_meV": [-159, 0, 138], "the_same_at_the_conduction_band_meV": [131, 0, -146], "mean_distance_from_Mo_to_its_4_nearest_O_Å": [1.828, 1.826, 1.824], "mean_distance_from_Al_to_its_5_nearest_O_Å": [1.925, 1.932, 1.939]}, "charge_+2": {"change_in_formation_energy_meV": [-198, 0, 183], "the_same_at_the_conduction_band_meV": [-5, 0, -6], "mean_distance_from_Al_to_its_5_nearest_O_Å": [1.92, 1.928, 1.936], "mean_distance_from_Mo_to_its_4_nearest_O_Å": [1.896, 1.898, 1.901]}, "charge_+1": {"change_in_formation_energy_meV": [-254, 0, 242], "the_same_at_the_conduction_band_meV": [-158, 0, 147], "mean_distance_from_Mo_to_its_6_nearest_O_Å": [2.055, 2.062, 2.068], "mean_distance_from_Al_to_its_6_nearest_O_Å": [1.986, 1.998, 2.01]}, "(+3/+2)_between_different_centres_above_the_valence_band_eV": [1.593, 1.632, 1.678], "(+2/+1)_above_the_valence_band_eV": [2.352, 2.408, 2.466]}, "biaxial_strain_on_(0 0 1)_unless_another_is_named": {"strain_%": [-2.0, -1.0, 0.0, 1.0, 2.0], "stress_GPa": [-5.54, -2.7, 0.0, 2.56, 4.99], "volume_change_per_unit_strain": 1.02, "band_gap_eV": [2.72, 2.685, 2.637, 2.558, 2.467], "rise_of_the_valence_top_beyond_its_mean_slope_meV": [38, 15, 0, 13, 33], "charge_+3": {"plane": ["(1 0 0)", "(1 0 0)", null, "(0 0 1)", "(0 0 1)"], "change_in_formation_energy_meV": [-161, -83, 0, 111, 211], "the_same_at_the_conduction_band_meV": [86, 59, 0, -127, -301], "mean_distance_from_Mo_to_its_4_nearest_O_Å": [1.823, 1.825, 1.826, 1.825, 1.823], "mean_distance_from_Al_to_its_5_nearest_O_Å": [1.923, 1.927, 1.932, 1.934, 1.937]}, "charge_+2": {"plane": ["(0 1 0)", "(0 1 0)", null, "(1 0 0)", "(1 0 0)"], "change_in_formation_energy_meV": [-260, -132, 0, 106, 211], "the_same_at_the_conduction_band_meV": [-95, -37, 0, -53, -130], "mean_distance_from_Al_to_its_5_nearest_O_Å": [1.915, 1.921, 1.928, 1.932, 1.935], "mean_distance_from_Mo_to_its_4_nearest_O_Å": [1.891, 1.895, 1.898, 1.899, 1.899]}, "charge_+1": {"plane": ["(1 0 0)", "(1 0 0)", null, "(0 0 1)", "(0 0 1)"], "change_in_formation_energy_meV": [-343, -172, 0, 171, 341], "the_same_at_the_conduction_band_meV": [-260, -125, 0, 92, 171], "mean_distance_from_Mo_to_its_6_nearest_O_Å": [2.052, 2.057, 2.062, 2.066, 2.07], "mean_distance_from_Al_to_its_6_nearest_O_Å": [1.979, 1.988, 1.998, 2.003, 2.009]}, "(+3/+2)_between_different_centres_above_the_valence_band_eV": [1.534, 1.584, 1.632, 1.627, 1.633], "(+2/+1)_above_the_valence_band_eV": [2.325, 2.367, 2.408, 2.473, 2.538], "notes": ["At +2%, (+2/+1) lies in the conduction band, so the charge +1 isn't stable in the gap there, though the supercell holds it."]}, "uniaxial_stress_along_[1 1 0]_unless_another_is_named": {"strain_%": [-1.0, 0.0, 1.0], "stress_GPa": [-1.81, 0.0, 1.74], "volume_change_per_unit_strain": 0.35, "band_gap_eV": [2.654, 2.637, 2.612], "rise_of_the_valence_top_beyond_its_mean_slope_meV": [5, 0, 3], "charge_+3": {"direction": ["[0 1 1]", null, "[0 1 -1]"], "change_in_formation_energy_meV": [-60, 0, 12], "the_same_at_the_conduction_band_meV": [-11, 0, -64], "mean_distance_from_Mo_to_its_4_nearest_O_Å": [1.825, 1.826, 1.826], "mean_distance_from_Al_to_its_5_nearest_O_Å": [1.926, 1.932, 1.93]}, "charge_+2": {"direction": ["[1 0 -1]", null, "[0 1 -1]"], "change_in_formation_energy_meV": [-76, 0, 20], "the_same_at_the_conduction_band_meV": [-43, 0, -31], "mean_distance_from_Al_to_its_5_nearest_O_Å": [1.924, 1.928, 1.928], "mean_distance_from_Mo_to_its_4_nearest_O_Å": [1.897, 1.898, 1.896]}, "charge_+1": {"direction": ["[0 1 1]", null, "[1 1 0]"], "change_in_formation_energy_meV": [-78, 0, 42], "the_same_at_the_conduction_band_meV": [-61, 0, 17], "mean_distance_from_Mo_to_its_6_nearest_O_Å": [2.06, 2.062, 2.063], "mean_distance_from_Al_to_its_6_nearest_O_Å": [1.993, 1.998, 2.001]}, "(+3/+2)_between_different_centres_above_the_valence_band_eV": [1.616, 1.632, 1.641], "(+2/+1)_above_the_valence_band_eV": [2.407, 2.408, 2.43]}}, "run_times": ["HSE06 relaxation and search for lower states of the perfect supercell, in the DFT code (160 atoms): 33 s on one H200.", "HSE06 relaxation and search for lower states, in the DFT code, 3 runs (160 atoms): 43 to 47 s each on one H100.", "HSE06 relaxations and searches for lower states under strain of the perfect supercell, in the DFT code (160 atoms): 53 s on one H100.", "HSE06 relaxations and searches for lower states under strain of the perfect supercell, in the DFT code, 7 runs (160 atoms): 51 to 116 s each on one H200.", "HSE06 relaxations and searches for lower states under strain, in the DFT code, 3 runs (160 atoms): 243 to 318 s each on one H100.", "DD-r²SCAN relaxation and search for lower states of the perfect supercell, in the DFT code (160 atoms): 50 s on one H100.", "DD-r²SCAN relaxation and search for lower states, in the DFT code, 3 runs (160 atoms): 51 to 64 s each on one H100.", "r²SCAN relaxation and search for lower states of the perfect supercell, in the DFT code (160 atoms): 91 s on 16 vCPUs (AMD EPYC).", "r²SCAN relaxation and search for lower states, in the DFT code, 3 runs (160 atoms): 258 to 617 s each on 16 vCPUs (Intel Xeon 6975P-C, Intel Xeon Platinum 8259CL)."]}